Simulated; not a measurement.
{"material": "I4₁/amd HfSiO₄(100) on Pm-3m KMgF₃(100)", "family": "junctions of semiconductors and insulators", "design": {"substrate": "KMgF3", "film": "HfSiO4", "fit": 1}, "method": "One abrupt interface between two stoichiometric slabs in vacuum, at 0 K, with the film strained to the substrate. Indices are on the axes of each space group's standard setting. Each crystal was relaxed beforehand in r²SCAN+rVV10 in VASP. The learned potential PET-MAD ranked its faces and endings, and with D3 chose the arrangement, and but for magnetic metals and some other magnets set the film's thinning and inner displacements and each slab's far face, which DFT holds as they are. r²SCAN+rVV10 in our DFT code (PAW, 480 eV, dipole correction) relaxed up to 6 Å on each side of the interface, and the same atoms of each slab alone, for up to three pairs of endings. The values are those of the pair with the highest work of separation less the cost of its two cuts, which is the potential's less what the bare slabs gain in DFT. Band edges are those of the unstrained bulk crystals in HSE06, plus any spin–orbit shift from r²SCAN in VASP, lined up by the atoms' potentials in each slab's middle, and followed to the interface along any field there.", "check_against_measurements": {"summary": "The valence offsets were compared with published measurements on 103 pairs, whatever face was measured, and the conduction offsets on 40, many of them derived from measured gaps. They were 0.91 and 0.93 eV off (root mean square). Half of the valence offsets were within 0.38 eV, but 19 missed by over 1 eV, and the worst by 3.9 eV. Sorted afterwards, those with a face that is said to be made neutral by a partly filled plane, or with a warning of a field, did no better than predicting no change, and those with a gap of over 6 eV were about 1.2 eV off. The work and the dipole are unchecked. About a fifth of the library was added after this comparison: most of its magnets, ordered alloys and semimetals, every crystal of over 24 atoms, and those with Pr, Nd or a noble gas.", "properties": {"valence offset": {"bar": "missed, with a mean error in a change of 0.92 eV, against a bar of 0.35 and 1.76 for predicting no change", "least_change_taken_as_resolved": "0.95 eV"}, "conduction offset": {"bar": "missed, with a mean error in a change of 0.70 eV, against a bar of 0.35 and 1.42 for predicting no change", "least_change_taken_as_resolved": "0.95 eV"}}}, "warnings": ["Nothing tests how far the two crystals would react in time, or whether this interface could be grown. Other faces, endings or oxygen contents can give very different values."], "substrate": {"formula": "KMgF3", "space_group": "Pm-3m", "lattice_lengths_A": [3.95, 3.95, 3.95], "face": "(100)", "cells_in_the_ending": 1, "outer_planes_before_relaxing": "MgF₂, KF at 2.0 Å", "on_the_relaxed_bare_face": "each element's outermost atom lies at a depth of 0.0 Å for F, 0.1 Å for Mg and 2.0 Å for K", "hse06_gap_eV": 9.8, "r2scan_rvv10_gap_without_spin_orbit_coupling_eV": 8.41, "spin_orbit_coupling_included": false, "bare_ionisation_energy_eV": 9.41, "bare_electron_affinity_eV": -0.39}, "film": {"formula": "HfSiO4", "space_group": "I4_1/amd", "lattice_lengths_A": [6.557, 6.557, 5.963], "face": "(100)", "cells_in_the_ending": 1, "outer_planes_before_relaxing": "O₂, Hf₂Si₂O₄ at 1.2 Å, O₂ at 2.4 Å", "on_the_relaxed_bare_face": "each element's outermost atom lies at a depth of 0.0 Å for O, 1.0 Å for Si and 1.2 Å for Hf", "note": "The lattice lengths are the unstrained crystal's, and the bare levels the strained film's.", "hse06_gap_eV": 7.29, "r2scan_rvv10_gap_without_spin_orbit_coupling_eV": 6.06, "spin_orbit_coupling_included": true, "bare_ionisation_energy_eV": 9.16, "bare_electron_affinity_eV": 1.87}, "fit": "2 cells of HfSiO₄(100) on 5 of KMgF₃(100), with [011] along [012], in 78.0 Å² and 269 atoms; the film is strained by +4.8% and −4.8% in the plane and −0.5% along its normal", "values": {"valence_offset_eV": 2.04, "conduction_offset_eV": -0.46, "work_of_separation_J_per_m2": 1.17, "shortest_distance_across_A": 1.92, "interface_dipole_eV": 1.79, "alignment": "straddling (type I), with the lower conduction edge in HfSiO₄ and the higher valence edge in HfSiO₄"}, "standard_errors": {}, "definitions": {"valence_offset_eV": "The film's valence edge less the substrate's.", "conduction_offset_eV": "The film's conduction edge less the substrate's.", "work_of_separation_J_per_m2": "The energy to part the interface into two relaxed slabs, with the film still strained.", "shortest_distance_across_A": "The shortest distance between an atom of the substrate and one of the film.", "interface_dipole_eV": "How far joining raises the film's levels against the substrate's, from where a common vacuum level puts them."}, "search": ["the learned potential PET-MAD, with D3's dispersion, relaxed 32 placings of 2 pairs of endings, and has a work of separation of 1.15 J/m² for this one", "KMgF₃ ends, before relaxing and in one cell of its face, in MgF₂, KF at 2.0 Å", "HfSiO₄ ends, before relaxing and in one cell of its face, in O₂, Hf₂Si₂O₄ at 1.2 Å, O₂ at 2.4 Å"], "other_endings": ["in the same DFT with KMgF₃ ending in KF, MgF₂ at 2.0 Å, which ranks 0.49 J/m² behind: valence offset +2.24 eV, conduction offset −0.27 eV, dipole +3.29 eV and work of separation 0.69 J/m², with a bare ionisation energy of 8.10 eV for KMgF₃ and Hf–F nearest across (its joined cell's furthest atom, of F, moved 1.45 Å; less sure, for a rearranged joined cell and the start of a reaction or of mixing)"], "bonding": "shortest distance across 1.92 Å (O–Mg, the film's atom first); contacts within 1.17 times their covalent radii and 0.7 Å of both atoms' shortest: O–Mg 2.6 per nm² at 1.92 Å, Hf–F 5.1 per nm² at 2.16–2.20 Å", "structure": {"cell_A": [[3.95, 7.9, 0.0], [-7.9, 3.95, 0.0], [0.0, 0.0, 51.84]], "symbols": "K F Mg F F K F Mg F F K F Mg F F K F Mg F F K F Mg F F K F Mg F F K F Mg F F K F Mg F F K F Mg F F K F Mg F F K F Mg F F K F Mg F F K F Mg F F K F Mg F F K F Mg F F K F Mg F F K F Mg F F K F Mg F F K F Mg F F K F Mg F F K F Mg F F K F Mg F F K F Mg F F K F Mg F F K F Mg F F O O Hf Hf Si Si O O O O O O O O Hf Hf Si Si O O O O O O O O Hf Hf Si Si O O O O O O O O Hf Hf Si Si O O O O O O O O Hf Hf Si Si O O O O O O O O Hf Hf Si Si O O O O O O O O Hf Hf Si Si O O O O O O O O Hf Hf Si Si O O O O O O O O Hf Hf Si Si O O O O O O O O Hf Hf Si Si O O O O O O O O Hf Hf Si Si O O O O O O O O Hf Hf Si Si O O O O O O", "substrate_atoms": 125, "positions_from_the_learned_potential_A": [[-3.95, 3.95, 6.88], [-1.98, 5.93, 6.8], [-1.98, 5.92, 8.78], [-3.95, 5.92, 8.8], [-1.98, 3.95, 8.8], [-3.95, 3.95, 10.79], [-1.98, 5.92, 10.78], [-1.98, 5.92, 12.76], [-3.95, 5.92, 12.76], [-1.98, 3.95, 12.76], [-3.95, 3.95, 14.74], [-1.98, 5.92, 14.74], [-1.98, 5.92, 16.71], [-3.95, 5.92, 16.71], [-1.98, 3.95, 16.71], [-3.95, 3.95, 18.69], [-1.98, 5.92, 18.69], [-1.97, 5.93, 20.65], [-3.96, 5.92, 20.66], [-1.98, 3.96, 20.66], [-3.99, 3.96, 22.63], [-1.98, 5.93, 22.62], [-1.97, 5.93, 24.58], [-3.87, 5.9, 24.37], [-1.82, 4.14, 25.4], [-3.95, 7.9, 6.88], [-1.98, 9.88, 6.8], [-1.98, 9.87, 8.78], [-3.95, 9.87, 8.8], [-1.98, 7.9, 8.8], [-3.95, 7.9, 10.79], [-1.98, 9.87, 10.78], [-1.98, 9.88, 12.76], [-3.95, 9.88, 12.76], [-1.98, 7.9, 12.76], [-3.95, 7.9, 14.74], [-1.98, 9.88, 14.74], [-1.98, 9.88, 16.71], [-3.95, 9.88, 16.71], [-1.98, 7.9, 16.71], [-3.95, 7.9, 18.69], [-1.98, 9.88, 18.69], [-1.99, 9.86, 20.71], [-3.94, 9.88, 20.62], [-1.97, 7.9, 20.66], [-3.98, 7.87, 22.59], [-2.16, 9.72, 22.79], [-1.83, 10.04, 24.81], [-3.77, 10.06, 25.41], [-2.14, 7.71, 25.39], [3.95, 7.9, 6.88], [-5.93, 5.93, 6.8], [-5.93, 5.92, 8.78], [-0.0, 1.97, 8.8], [-5.93, 3.95, 8.8], [3.95, 7.9, 10.79], [-5.93, 5.92, 10.78], [-5.92, 5.92, 12.76], [-0.0, 1.98, 12.76], [-5.92, 3.95, 12.76], [0.0, 0.0, 14.74], [-5.92, 5.92, 14.74], [-5.92, 5.92, 16.71], [-0.0, 1.98, 16.71], [-5.92, 3.95, 16.71], [0.0, 0.0, 18.69], [-5.92, 5.92, 18.69], [-5.94, 5.92, 20.65], [-0.01, 1.97, 20.62], [-5.92, 3.92, 20.69], [3.95, 7.9, 22.65], [-6.05, 5.9, 22.6], [-5.79, 5.96, 24.57], [-0.2, 1.79, 25.42], [-6.03, 4.02, 24.44], [-0.0, 3.95, 6.88], [1.97, 5.93, 6.8], [1.97, 5.92, 8.78], [-0.0, 5.92, 8.8], [1.97, 3.95, 8.8], [-0.0, 3.95, 10.79], [1.97, 5.92, 10.78], [1.98, 5.92, 12.76], [0.0, 5.92, 12.76], [1.98, 3.95, 12.76], [-0.0, 3.95, 14.74], [1.98, 5.92, 14.74], [1.98, 5.92, 16.71], [0.0, 5.92, 16.71], [1.98, 3.95, 16.71], [-0.0, 3.95, 18.69], [1.98, 5.92, 18.69], [1.99, 5.94, 20.65], [0.01, 5.93, 20.66], [1.97, 3.95, 20.64], [0.03, 3.98, 22.58], [2.1, 5.95, 22.6], [1.84, 5.89, 24.57], [-0.08, 5.94, 24.36], [1.97, 3.95, 24.26], [-0.0, 7.9, 6.88], [-1.98, 1.98, 6.8], [-1.98, 1.97, 8.78], [-0.0, 9.87, 8.8], [1.97, 7.9, 8.8], [-0.0, 7.9, 10.79], [-1.98, 1.97, 10.78], [-1.98, 1.98, 12.76], [-0.0, 9.88, 12.76], [1.98, 7.9, 12.76], [-0.0, 7.9, 14.74], [-1.98, 1.98, 14.74], [-1.98, 1.98, 16.71], [-0.0, 9.88, 16.71], [1.98, 7.9, 16.71], [-0.0, 7.9, 18.69], [-1.98, 1.98, 18.69], [-1.96, 2.0, 20.71], [-3.95, 1.98, 20.77], [1.97, 7.93, 20.69], [0.04, 7.89, 22.63], [-1.79, 2.13, 22.8], [-2.12, 1.81, 24.81], [-0.0, 9.88, 24.27], [2.07, 7.83, 24.43], [-0.04, 1.63, 45.04], [-3.93, 10.22, 45.04], [-3.64, 3.73, 43.81], [-6.26, 6.15, 43.81], [-3.17, 7.18, 44.0], [-2.78, 10.6, 44.01], [-3.95, 5.72, 44.02], [-5.94, 4.16, 44.02], [-4.67, 7.88, 44.01], [0.7, 3.98, 44.02], [-3.71, 10.29, 42.65], [-0.25, 1.56, 42.65], [1.82, 5.54, 41.82], [-5.78, 6.31, 41.82], [0.18, 1.71, 40.62], [-4.15, 10.14, 40.62], [0.78, 5.19, 40.61], [-4.74, 6.66, 40.61], [0.06, 3.73, 40.61], [-4.02, 8.12, 40.61], [-6.59, 3.98, 40.61], [-3.31, 5.9, 40.61], [-5.76, 6.36, 39.39], [1.8, 5.5, 39.39], [-0.18, 1.55, 38.56], [-1.81, 4.39, 38.57], [2.18, 5.68, 37.35], [-6.15, 6.18, 37.35], [-3.18, 7.17, 37.35], [-0.78, 4.69, 37.35], [-3.93, 5.72, 37.35], [-5.96, 4.16, 37.35], [-4.61, 7.95, 37.35], [0.64, 3.9, 37.35], [-3.79, 10.31, 36.13], [-0.18, 1.55, 36.13], [1.8, 5.5, 35.3], [-5.76, 6.36, 35.3], [0.2, 1.73, 34.09], [-4.17, 10.13, 34.09], [0.77, 5.19, 34.09], [-4.73, 6.67, 34.09], [0.02, 3.74, 34.09], [-3.98, 8.11, 34.09], [-6.58, 4.0, 34.09], [-3.31, 5.88, 34.09], [-5.76, 6.36, 32.87], [1.8, 5.5, 32.87], [-0.18, 1.55, 32.04], [-1.81, 4.39, 32.04], [2.17, 5.66, 30.83], [-6.14, 6.19, 30.83], [-3.17, 7.17, 30.81], [-0.79, 4.68, 30.81], [-3.89, 5.71, 30.82], [-6.0, 4.17, 30.81], [-4.61, 7.93, 30.84], [0.64, 3.93, 30.84], [-3.76, 10.24, 29.59], [-0.2, 1.62, 29.59], [1.72, 5.53, 28.83], [-5.68, 6.32, 28.83], [0.25, 1.74, 27.54], [-2.28, 4.17, 27.55], [-5.15, 3.27, 27.54], [-4.71, 6.66, 27.56], [0.02, 3.73, 27.58], [-3.99, 8.12, 27.58], [-6.64, 3.95, 27.59], [-3.23, 5.95, 27.44], [-5.81, 6.27, 26.46], [-4.11, 3.64, 26.4], [-2.02, 7.56, 45.04], [-1.95, 4.29, 45.04], [2.29, 5.7, 43.81], [-0.34, 8.12, 43.81], [-1.19, 1.25, 44.0], [-0.8, 4.67, 44.01], [1.97, 7.69, 44.02], [-0.02, 6.13, 44.02], [-2.69, 1.95, 44.01], [-1.27, 9.9, 44.02], [-1.74, 4.37, 42.65], [-2.23, 7.49, 42.65], [-4.11, 3.57, 41.82], [0.14, 8.29, 41.82], [-1.8, 7.63, 40.62], [-2.17, 4.22, 40.62], [-5.15, 3.22, 40.61], [1.18, 8.64, 40.61], [-1.92, 9.66, 40.61], [-2.05, 2.2, 40.61], [-0.66, 5.96, 40.61], [2.62, 7.87, 40.61], [0.16, 8.33, 39.39], [-4.13, 3.52, 39.39], [-2.15, 7.47, 38.56], [-3.79, 10.31, 38.57], [-3.75, 3.7, 37.35], [-0.22, 8.16, 37.35], [-1.21, 1.24, 37.35], [-2.76, 10.62, 37.35], [1.99, 7.69, 37.35], [-0.03, 6.14, 37.35], [-2.63, 2.02, 37.35], [-1.34, 9.83, 37.35], [-1.81, 4.38, 36.13], [-2.15, 7.47, 36.13], [-4.13, 3.52, 35.3], [0.16, 8.34, 35.3], [-1.77, 7.65, 34.09], [-2.2, 4.21, 34.09], [-5.16, 3.22, 34.09], [1.19, 8.64, 34.09], [-1.96, 9.67, 34.09], [-2.01, 2.19, 34.09], [-0.66, 5.97, 34.09], [2.61, 7.85, 34.09], [0.16, 8.33, 32.87], [-4.13, 3.52, 32.87], [-2.15, 7.47, 32.04], [-3.79, 10.31, 32.04], [-3.75, 3.69, 30.84], [-0.22, 8.16, 30.84], [-1.2, 1.25, 30.82], [-2.77, 10.61, 30.82], [2.03, 7.68, 30.81], [-0.08, 6.15, 30.82], [-2.64, 2.0, 30.84], [-1.33, 9.85, 30.84], [-1.82, 4.34, 29.59], [-2.15, 7.52, 29.59], [-4.15, 3.52, 28.81], [0.18, 8.34, 28.81], [-1.68, 7.68, 27.55], [-4.21, 10.12, 27.54], [0.74, 5.19, 27.56], [1.18, 8.59, 27.54], [-1.92, 9.7, 27.29], [-2.04, 2.16, 27.31], [-0.73, 5.9, 27.43], [2.67, 7.91, 27.59], [0.15, 8.22, 26.4], [1.84, 5.58, 26.46]], "relaxed_positions_A": [[-3.95, 3.95, 6.88], [-1.98, 5.93, 6.8], [-1.98, 5.92, 8.78], [-3.95, 5.92, 8.8], [-1.98, 3.95, 8.8], [-3.95, 3.95, 10.79], [-1.98, 5.92, 10.78], [-1.98, 5.92, 12.76], [-3.95, 5.92, 12.76], [-1.98, 3.95, 12.76], [-3.95, 3.95, 14.74], [-1.98, 5.92, 14.74], [-1.98, 5.92, 16.71], [-3.95, 5.92, 16.71], [-1.98, 3.95, 16.71], [-3.95, 3.95, 18.69], [-1.98, 5.92, 18.69], [-1.98, 5.93, 20.65], [-3.96, 5.92, 20.66], [-1.98, 3.96, 20.66], [-3.99, 3.96, 22.62], [-1.98, 5.93, 22.62], [-1.98, 5.93, 24.59], [-3.87, 5.9, 24.36], [-1.81, 4.14, 25.4], [-3.95, 7.9, 6.88], [-1.98, 9.88, 6.8], [-1.98, 9.87, 8.78], [-3.95, 9.87, 8.8], [-1.98, 7.9, 8.8], [-3.95, 7.9, 10.79], [-1.98, 9.87, 10.78], [-1.98, 9.88, 12.76], [-3.95, 9.88, 12.76], [-1.98, 7.9, 12.76], [-3.95, 7.9, 14.74], [-1.98, 9.88, 14.74], [-1.98, 9.88, 16.71], [-3.95, 9.88, 16.71], [-1.98, 7.9, 16.71], [-3.95, 7.9, 18.69], [-1.98, 9.88, 18.69], [-1.99, 9.86, 20.72], [-3.94, 9.88, 20.62], [-1.97, 7.89, 20.66], [-3.99, 7.87, 22.58], [-2.17, 9.71, 22.8], [-1.82, 10.04, 24.82], [-3.75, 10.07, 25.42], [-2.15, 7.72, 25.4], [3.95, 7.9, 6.88], [-5.93, 5.93, 6.8], [-5.93, 5.92, 8.78], [-0.0, 1.97, 8.8], [-5.93, 3.95, 8.8], [3.95, 7.9, 10.79], [-5.93, 5.92, 10.78], [-5.92, 5.92, 12.76], [0.0, 1.98, 12.76], [-5.92, 3.95, 12.76], [0.0, 0.0, 14.74], [-5.92, 5.92, 14.74], [-5.92, 5.92, 16.71], [0.0, 1.98, 16.71], [-5.92, 3.95, 16.71], [0.0, 0.0, 18.69], [-5.92, 5.92, 18.69], [-5.94, 5.91, 20.65], [-0.01, 1.97, 20.62], [-5.92, 3.92, 20.69], [3.95, 7.9, 22.66], [-6.05, 5.9, 22.6], [-5.78, 5.96, 24.57], [-0.21, 1.78, 25.43], [-6.02, 4.02, 24.43], [-0.0, 3.95, 6.88], [1.97, 5.93, 6.8], [1.97, 5.92, 8.78], [-0.0, 5.92, 8.8], [1.97, 3.95, 8.8], [-0.0, 3.95, 10.79], [1.97, 5.92, 10.78], [1.98, 5.92, 12.76], [0.0, 5.92, 12.76], [1.98, 3.95, 12.76], [0.0, 3.95, 14.74], [1.98, 5.92, 14.74], [1.98, 5.92, 16.71], [0.0, 5.92, 16.71], [1.98, 3.95, 16.71], [0.0, 3.95, 18.69], [1.98, 5.92, 18.69], [1.99, 5.94, 20.65], [0.01, 5.93, 20.66], [1.97, 3.95, 20.64], [0.04, 3.98, 22.58], [2.1, 5.95, 22.6], [1.83, 5.89, 24.57], [-0.08, 5.94, 24.35], [1.97, 3.95, 24.26], [-0.0, 7.9, 6.88], [-1.98, 1.98, 6.8], [-1.98, 1.97, 8.78], [-0.0, 9.87, 8.8], [1.97, 7.9, 8.8], [-0.0, 7.9, 10.79], [-1.98, 1.97, 10.78], [-1.98, 1.98, 12.76], [0.0, 9.88, 12.76], [1.98, 7.9, 12.76], [0.0, 7.9, 14.74], [-1.98, 1.98, 14.74], [-1.98, 1.98, 16.71], [0.0, 9.88, 16.71], [1.98, 7.9, 16.71], [0.0, 7.9, 18.69], [-1.98, 1.98, 18.69], [-1.96, 2.0, 20.72], [-3.95, 1.98, 20.77], [1.97, 7.93, 20.69], [0.04, 7.89, 22.62], [-1.78, 2.14, 22.8], [-2.14, 1.81, 24.82], [-0.0, 9.88, 24.24], [2.06, 7.83, 24.43], [-0.04, 1.63, 45.04], [-3.93, 10.22, 45.04], [-3.64, 3.73, 43.81], [-6.26, 6.15, 43.81], [-3.17, 7.18, 44.0], [-2.78, 10.6, 44.01], [-3.95, 5.72, 44.02], [-5.94, 4.16, 44.02], [-4.67, 7.88, 44.01], [0.7, 3.98, 44.02], [-3.71, 10.29, 42.65], [-0.25, 1.56, 42.65], [1.82, 5.54, 41.82], [-5.78, 6.31, 41.82], [0.18, 1.71, 40.62], [-4.15, 10.14, 40.62], [0.78, 5.19, 40.61], [-4.74, 6.66, 40.61], [0.06, 3.73, 40.61], [-4.02, 8.12, 40.61], [-6.58, 3.98, 40.61], [-3.3, 5.9, 40.61], [-5.76, 6.36, 39.39], [1.8, 5.5, 39.39], [-0.18, 1.55, 38.57], [-1.81, 4.39, 38.57], [2.18, 5.68, 37.35], [-6.15, 6.18, 37.35], [-3.18, 7.17, 37.35], [-0.78, 4.69, 37.35], [-3.93, 5.72, 37.35], [-5.96, 4.16, 37.35], [-4.61, 7.95, 37.35], [0.64, 3.91, 37.35], [-3.79, 10.31, 36.13], [-0.18, 1.55, 36.13], [1.8, 5.5, 35.3], [-5.76, 6.36, 35.3], [0.2, 1.73, 34.09], [-4.17, 10.13, 34.09], [0.77, 5.19, 34.09], [-4.73, 6.67, 34.09], [0.02, 3.74, 34.09], [-3.98, 8.11, 34.09], [-6.58, 4.0, 34.09], [-3.31, 5.88, 34.09], [-5.76, 6.36, 32.87], [1.8, 5.5, 32.87], [-0.18, 1.55, 32.04], [-1.81, 4.39, 32.04], [2.17, 5.67, 30.83], [-6.14, 6.19, 30.83], [-3.17, 7.17, 30.81], [-0.79, 4.68, 30.81], [-3.88, 5.71, 30.83], [-6.0, 4.18, 30.82], [-4.61, 7.94, 30.84], [0.64, 3.92, 30.84], [-3.76, 10.24, 29.58], [-0.2, 1.61, 29.58], [1.7, 5.54, 28.84], [-5.67, 6.32, 28.84], [0.25, 1.74, 27.54], [-2.28, 4.17, 27.55], [-5.14, 3.27, 27.54], [-4.71, 6.66, 27.56], [0.03, 3.73, 27.58], [-3.99, 8.13, 27.58], [-6.63, 3.95, 27.59], [-3.23, 5.95, 27.43], [-5.81, 6.28, 26.46], [-4.11, 3.63, 26.4], [-2.02, 7.56, 45.04], [-1.95, 4.29, 45.04], [2.29, 5.7, 43.81], [-0.34, 8.12, 43.81], [-1.19, 1.25, 44.0], [-0.8, 4.67, 44.01], [1.97, 7.69, 44.02], [-0.01, 6.14, 44.02], [-2.69, 1.95, 44.01], [-1.27, 9.9, 44.02], [-1.74, 4.37, 42.65], [-2.23, 7.49, 42.65], [-4.11, 3.57, 41.82], [0.14, 8.29, 41.82], [-1.79, 7.64, 40.62], [-2.17, 4.22, 40.62], [-5.15, 3.22, 40.61], [1.18, 8.64, 40.61], [-1.92, 9.66, 40.61], [-2.05, 2.2, 40.61], [-0.66, 5.96, 40.61], [2.62, 7.87, 40.61], [0.16, 8.33, 39.39], [-4.13, 3.52, 39.39], [-2.15, 7.47, 38.57], [-3.79, 10.31, 38.57], [-3.75, 3.7, 37.35], [-0.22, 8.16, 37.35], [-1.21, 1.24, 37.35], [-2.76, 10.62, 37.35], [1.99, 7.69, 37.35], [-0.03, 6.14, 37.35], [-2.63, 2.02, 37.35], [-1.33, 9.83, 37.35], [-1.81, 4.38, 36.13], [-2.15, 7.47, 36.13], [-4.13, 3.52, 35.3], [0.16, 8.34, 35.3], [-1.77, 7.65, 34.09], [-2.2, 4.21, 34.09], [-5.16, 3.22, 34.09], [1.19, 8.64, 34.09], [-1.96, 9.67, 34.09], [-2.01, 2.19, 34.09], [-0.66, 5.98, 34.09], [2.62, 7.86, 34.09], [0.16, 8.33, 32.87], [-4.13, 3.52, 32.87], [-2.15, 7.47, 32.04], [-3.79, 10.31, 32.04], [-3.75, 3.7, 30.84], [-0.22, 8.16, 30.84], [-1.2, 1.25, 30.82], [-2.77, 10.61, 30.82], [2.03, 7.68, 30.82], [-0.08, 6.15, 30.83], [-2.64, 2.01, 30.84], [-1.33, 9.85, 30.84], [-1.82, 4.34, 29.59], [-2.15, 7.52, 29.59], [-4.15, 3.52, 28.82], [0.18, 8.34, 28.81], [-1.68, 7.69, 27.55], [-4.21, 10.12, 27.54], [0.74, 5.2, 27.56], [1.18, 8.59, 27.54], [-1.92, 9.7, 27.3], [-2.04, 2.16, 27.31], [-0.73, 5.91, 27.42], [2.67, 7.9, 27.59], [0.15, 8.23, 26.4], [1.85, 5.58, 26.46]], "largest_force_eV_per_A": 0.025}, "run_times": ["structure search with the learned potential PET-MAD and D3 (269 atoms): 1,003 s on 16 vCPUs (AMD EPYC).", "r²SCAN+rVV10 potentials and edges of a bulk crystal in our DFT code, 2 runs (5 to 12 atoms): 4 to 7 s each on 16 vCPUs (AMD EPYC).", "HSE06 band edges of a bulk crystal in our DFT code, 2 runs (5 to 12 atoms): 8 to 29 s each on 16 vCPUs (Intel Xeon).", "r²SCAN+rVV10 relaxation of a slab in our DFT code, 5 runs (125 to 269 atoms): 33 to 1,121 s each on 16 vCPUs (AMD EPYC, Intel Xeon).", "r²SCAN+rVV10 single point of a slab in our DFT code, 2 runs (269 atoms): 252 to 575 s each on 60 vCPUs (AMD EPYC).", "r²SCAN+rVV10 single point of a slab in our DFT code, 3 runs (125 to 144 atoms): 161 to 295 s each on 16 vCPUs (AMD EPYC, Intel Xeon)."]}